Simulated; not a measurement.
{"formula": "MgGa4", "space_group": "I4/mmm", "property": "Bader charges", "method": {"name": "r²SCAN, with Bader's analysis of the density", "program": "our DFT code", "known_error": "In our tests on over 100 crystals, our DFT code's and VASP's mean charges of an element differed by 0.01 e in the median, and by about 0.3 e at most, in perchlorates, where our DFT code's match a calculation with all the electrons."}, "notes": ["Sites are numbered by element in the order of the structure's list, and are given only where an element's atoms differ by 0.05 e or more.", "A Bader charge is not an oxidation state: in a salt it's usually smaller, and in an alloy it also counts how the atoms share the space.", "Our own script averages the atoms' charges, and gives any maximum of the density on a bond between two like atoms of a non-metal or metalloid to those atoms.", "Electrons between the atoms, as in an electride, count as an atom's unless the density has a maximum there."], "structure": {"cell": {"a": 4.172, "c": 10.983}, "sites": [["Mg", "2a", 0, 0, 0], ["Ga", "4d", 0, 0.5, 0.25], ["Ga", "4e", 0, 0, 0.3905]], "relaxed_in": "r²SCAN", "starting_structure": "a guess, made by putting other elements into another crystal's structure, and relaxing or resizing it with learned potentials"}, "values": {"mean_charges_e": {"Mg": 1.44, "Ga": -0.36}, "charges_of_unlike_sites_e": {"Ga1": -0.12, "Ga2": -0.6}, "mean_basin_volumes_Å3": {"Mg": 9.6, "Ga": 21.5}}, "ground_state": {"method": "r²SCAN", "program": "our DFT code", "energy_above_hull_meV_per_atom": 94, "magnetic_order": "none"}, "run_times": {"this_property": ["Our DFT code, r²SCAN single point with Bader charges (5 atoms, 864 k-points): 19 s on 4 vCPUs (Intel Xeon)."]}}